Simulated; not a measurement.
{"formula": "Na2ZnSi2S6", "space_group": "Cc", "property": "effective masses", "method": {"name": "r²SCAN without spin–orbit coupling or phonons, as the bare bands' conductivity masses, averaged over each edge's carriers at 300 K", "program": "The DFT code and BoltzTraP2 26.3.1", "known_error": "In our tests against HSE06 with spin–orbit coupling, r²SCAN's mean masses were 8% off for the electrons of 12 semiconductors and 13% off for the holes of nine, which were mostly too light."}, "notes": ["A carrier's mass is the harmonic mean over directions.", "The distance to the next band is the least at one k-point, among the states within 0.1 eV of the edge.", "Coordinates of k are in the reciprocal axes of the conventional cell.", "The remaining notes are on the crystal's structure and ground state.", "The gap in r²SCAN is typically 20 to 30% too narrow, by our tests."], "values": {"electron_mass_mₑ": 1.2, "electron_masses_by_direction_mₑ": {"at 4° from [10−1]": 0.83, "along b": 1.3, "at 25° from the normal to the bc plane": 1.7}, "electron_density_of_states_mass_mₑ": 1.6, "effective_density_of_conduction_states_at_300_K_per_cm3": 5.1e+19, "conduction_bottom_at": "near k = (0.16, 0, −0.28)", "distance_to_the_next_conduction_band_eV": 0.11, "hole_mass_mₑ": 2.7, "hole_masses_by_direction_mₑ": {"at 14° from the normal to the ab plane": 2.1, "along b": 2.6, "at 14° from a": 4.1}, "hole_density_of_states_mass_mₑ": 2.5, "effective_density_of_valence_states_at_300_K_per_cm3": 9.7e+19, "valence_top_at": "Γ", "distance_to_the_next_valence_band_eV": 0.02}, "structure": {"cell": {"a": 7.268, "b": 12.15, "c": 11.339, "beta": 100.98}, "sites": [["Na", "4a", 0, 0.0073, 0], ["Na", "4a", 0.1123, 0.3, 0.6345], ["Zn", "4a", 0.1676, 0.2439, 0.2922], ["Si", "4a", 0.0407, 0.3599, 0.0178], ["Si", "4a", 0.3714, 0.0236, 0.7666], ["S", "4a", 0.1158, 0.054, 0.2745], ["S", "4a", 0.1165, 0.4316, 0.8584], ["S", "4a", 0.2905, 0.3304, 0.1389], ["S", "4a", 0.3654, 0.2778, 0.4775], ["S", "4a", 0.3745, 0.1883, 0.8167], ["S", "4a", 0.3967, -0.0005, 0.0802]], "relaxed_in": "r²SCAN", "starting_structure": "a guess, made by putting other elements into another crystal's structure, and relaxing or resizing it with learned potentials"}, "ground_state": {"method": "r²SCAN", "program": "dft", "energy_above_hull_meV_per_atom": 3, "magnetic_order": "none"}, "run_times": {"this_property": ["r²SCAN single point with band energies, 6 runs (22 atoms, 24 k-points): from 22 s (bands at 42 k-points) to 92 s (bands at 320 k-points) on 16 vCPUs (Intel Xeon), summing to 5.8 min.", "r²SCAN single point with band energies (22 atoms, 24 k-points, bands at 1 k-point): 23 s on 4 vCPUs (Intel Xeon).", "BoltzTraP2, band interpolation and Boltzmann transport (22 atoms, 10 bands, 593 irreducible k-points): 22 s on 4 vCPUs (AMD EPYC).", "Together these used 96 vCPU-minutes."]}}